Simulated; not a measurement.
{"series": "Wet etching by H₃O⁺ (hydrolysis), with 3 further water molecules: Ge–SiH₃, with H or OH on the centre", "what_changes": "the number of OH groups on the centre", "about": "These values are gathered from the members' own records, and the series may have further members that aren't given here. A pair of members is compared in the methods that have both. The methods disagree on it if two put it in opposite orders, each by more than any stated margin, and it's otherwise too close to tell if one is within that margin. Signs are counted likewise. A percentage is null where the mean size is within the margin. Agreement between methods doesn't show that they're right.", "quantities": [{"quantity": "the free-energy barrier at 25 °C, in kJ/mol, as the largest rise from the separate reactants, their complex or an intermediate", "methods_and_checks": ["Each cluster is a free molecule, whose name gives the bond that breaks after a dash, or as atoms 1 and 2 of its SMILES, and one step's rate isn't a film's etch rate. The functionals' values are def2-TZVPD single points by PySCF 2.15.1, in SMD water unless another continuum is named, on B3LYP-D4's structures, which a learned potential proposed, and with B3LYP-D4's vibrations. Any CCSD(T) is Psi4 1.11's DLPNO, with MP2's correction to the basis limit and ωB97M-V's solvation. The separate reactants are the cluster alone, and the etchant with its waters, each at 1 mol/L but for water, which is pure. Every method's barrier is along the path whose top is the lowest found by ωB97M-V, though it may start from a minimum beside that path, and every method's highest free energy is on that same path, which needn't be the lowest by the other methods. These calculations missed their check against measurements. ωB97M-V's barriers are 13 kJ/mol (17%) off on average for molecules in water, and order 49 of 53 clearly different pairs rightly, but its differences are about as far off as the measured ones are large. Against films' etch rates it's 27 kJ/mol (30%) off for Si, Ge and their compounds, and 44 (54%) too low for metals' oxides. It orders only 24 of 35 clear pairs of films rightly, and wrongly makes nitride faster than silica in dilute HF, and Ge slower than Si in H₂O₂.", "Water's own path also runs in such a bath, so a barrier above water's doesn't mean that this etchant slows the step.", {"for": ["GeH₂(OH)–SiH₃", "GeH(OH)₂–SiH₃", "Ge(OH)₃–SiH₃"], "about": "H₃O⁺ has to stay beside the bond, and one of its own few waters attacks, so its barrier is probably higher than in a bath. "}], "members": [{"member": "GeH₃–SiH₃", "note": "Direct.", "ωB97M-V": 203.7, "PBE0-D3(BJ)": 195.3, "r²SCAN-D4": 187.7, "LC-ωPBE-D3(BJ)": 209.6, "CCSD(T)": 215.3, "ωB97M-V in C-PCM": 208.0}, {"member": "GeH₂(OH)–SiH₃", "note": "Direct.", "ωB97M-V": 200.6, "PBE0-D3(BJ)": 191.3, "r²SCAN-D4": 181.0, "LC-ωPBE-D3(BJ)": 209.5, "CCSD(T)": 216.5, "ωB97M-V in C-PCM": 213.0}, {"member": "GeH(OH)₂–SiH₃", "note": "Dissociative.", "ωB97M-V": 211.1, "PBE0-D3(BJ)": 197.9, "r²SCAN-D4": 186.8, "LC-ωPBE-D3(BJ)": 216.7, "ωB97M-V in C-PCM": 211.0}, {"member": "Ge(OH)₃–SiH₃", "note": "Dissociative.", "ωB97M-V": 231.9, "PBE0-D3(BJ)": 220.7, "r²SCAN-D4": 208.5, "LC-ωPBE-D3(BJ)": 237.6, "ωB97M-V in C-PCM": 229.7}], "agreement": {"margin": 4.0, "all methods": {"on_each_member's_sign": {"agree": 4, "disagree": 0}, "on_each_pair's_order": {"agree": 3, "disagree": 1, "too_close_to_tell": 2}}, "PBE0-D3(BJ) against ωB97M-V": {"on_each_member's_sign": {"agree": 4, "disagree": 0}, "on_each_pair's_order": {"agree": 4, "disagree": 0, "too_close_to_tell": 2}, "mean_difference": -10.5, "mean_absolute_difference_as_percent_of_the_mean_size": 5.0, "mean_absolute_difference_in_changes_between_members_as_percent_of_their_mean_size": 16.1}, "r²SCAN-D4 against ωB97M-V": {"on_each_member's_sign": {"agree": 4, "disagree": 0}, "on_each_pair's_order": {"agree": 4, "disagree": 0, "too_close_to_tell": 2}, "mean_difference": -20.8, "mean_absolute_difference_as_percent_of_the_mean_size": 9.8, "mean_absolute_difference_in_changes_between_members_as_percent_of_their_mean_size": 28.3}, "LC-ωPBE-D3(BJ) against ωB97M-V": {"on_each_member's_sign": {"agree": 4, "disagree": 0}, "on_each_pair's_order": {"agree": 5, "disagree": 0, "too_close_to_tell": 1}, "mean_difference": 6.52, "mean_absolute_difference_as_percent_of_the_mean_size": 3.1, "mean_absolute_difference_in_changes_between_members_as_percent_of_their_mean_size": 10.0}, "ωB97M-V in C-PCM against ωB97M-V": {"on_each_member's_sign": {"agree": 4, "disagree": 0}, "on_each_pair's_order": {"agree": 3, "disagree": 0, "too_close_to_tell": 3}, "mean_difference": 3.6, "mean_absolute_difference_as_percent_of_the_mean_size": 2.2, "mean_absolute_difference_in_changes_between_members_as_percent_of_their_mean_size": 47.6}, "CCSD(T) against ωB97M-V": {"on_each_member's_sign": {"agree": 2, "disagree": 0}, "on_each_pair's_order": {"agree": 0, "disagree": 0, "too_close_to_tell": 1}, "mean_difference": 13.8, "mean_absolute_difference_as_percent_of_the_mean_size": 6.8, "mean_absolute_difference_in_changes_between_members_as_percent_of_their_mean_size": null}}}, {"quantity": "the path's highest free energy above the separate reactants at 25 °C, in kJ/mol", "methods_and_checks": ["Each cluster is a free molecule, whose name gives the bond that breaks after a dash, or as atoms 1 and 2 of its SMILES, and one step's rate isn't a film's etch rate. The functionals' values are def2-TZVPD single points by PySCF 2.15.1, in SMD water unless another continuum is named, on B3LYP-D4's structures, which a learned potential proposed, and with B3LYP-D4's vibrations. Any CCSD(T) is Psi4 1.11's DLPNO, with MP2's correction to the basis limit and ωB97M-V's solvation. The separate reactants are the cluster alone, and the etchant with its waters, each at 1 mol/L but for water, which is pure. Every method's barrier is along the path whose top is the lowest found by ωB97M-V, though it may start from a minimum beside that path, and every method's highest free energy is on that same path, which needn't be the lowest by the other methods. These calculations missed their check against measurements. ωB97M-V's barriers are 13 kJ/mol (17%) off on average for molecules in water, and order 49 of 53 clearly different pairs rightly, but its differences are about as far off as the measured ones are large. Against films' etch rates it's 27 kJ/mol (30%) off for Si, Ge and their compounds, and 44 (54%) too low for metals' oxides. It orders only 24 of 35 clear pairs of films rightly, and wrongly makes nitride faster than silica in dilute HF, and Ge slower than Si in H₂O₂.", "Water's own path also runs in such a bath, so a barrier above water's doesn't mean that this etchant slows the step.", {"for": ["GeH₂(OH)–SiH₃", "GeH(OH)₂–SiH₃", "Ge(OH)₃–SiH₃"], "about": "H₃O⁺ has to stay beside the bond, and one of its own few waters attacks, so its barrier is probably higher than in a bath. "}], "members": [{"member": "GeH₃–SiH₃", "ωB97M-V": 203.7, "PBE0-D3(BJ)": 195.3, "r²SCAN-D4": 187.7, "LC-ωPBE-D3(BJ)": 209.6, "CCSD(T)": 215.3, "ωB97M-V in C-PCM": 208.0}, {"member": "GeH₂(OH)–SiH₃", "ωB97M-V": 200.6, "PBE0-D3(BJ)": 191.3, "r²SCAN-D4": 181.0, "LC-ωPBE-D3(BJ)": 209.5, "CCSD(T)": 216.5, "ωB97M-V in C-PCM": 213.0}, {"member": "GeH(OH)₂–SiH₃", "ωB97M-V": 211.1, "PBE0-D3(BJ)": 197.9, "r²SCAN-D4": 186.8, "LC-ωPBE-D3(BJ)": 216.7, "ωB97M-V in C-PCM": 211.0}, {"member": "Ge(OH)₃–SiH₃", "ωB97M-V": 231.9, "PBE0-D3(BJ)": 220.7, "r²SCAN-D4": 208.5, "LC-ωPBE-D3(BJ)": 237.6, "ωB97M-V in C-PCM": 229.7}], "agreement": {"margin": 4.0, "all methods": {"on_each_member's_sign": {"agree": 4, "disagree": 0}, "on_each_pair's_order": {"agree": 3, "disagree": 1, "too_close_to_tell": 2}}, "PBE0-D3(BJ) against ωB97M-V": {"on_each_member's_sign": {"agree": 4, "disagree": 0}, "on_each_pair's_order": {"agree": 4, "disagree": 0, "too_close_to_tell": 2}, "mean_difference": -10.5, "mean_absolute_difference_as_percent_of_the_mean_size": 5.0, "mean_absolute_difference_in_changes_between_members_as_percent_of_their_mean_size": 16.1}, "r²SCAN-D4 against ωB97M-V": {"on_each_member's_sign": {"agree": 4, "disagree": 0}, "on_each_pair's_order": {"agree": 4, "disagree": 0, "too_close_to_tell": 2}, "mean_difference": -20.8, "mean_absolute_difference_as_percent_of_the_mean_size": 9.8, "mean_absolute_difference_in_changes_between_members_as_percent_of_their_mean_size": 28.3}, "LC-ωPBE-D3(BJ) against ωB97M-V": {"on_each_member's_sign": {"agree": 4, "disagree": 0}, "on_each_pair's_order": {"agree": 5, "disagree": 0, "too_close_to_tell": 1}, "mean_difference": 6.52, "mean_absolute_difference_as_percent_of_the_mean_size": 3.1, "mean_absolute_difference_in_changes_between_members_as_percent_of_their_mean_size": 10.0}, "ωB97M-V in C-PCM against ωB97M-V": {"on_each_member's_sign": {"agree": 4, "disagree": 0}, "on_each_pair's_order": {"agree": 3, "disagree": 0, "too_close_to_tell": 3}, "mean_difference": 3.6, "mean_absolute_difference_as_percent_of_the_mean_size": 2.2, "mean_absolute_difference_in_changes_between_members_as_percent_of_their_mean_size": 47.6}, "CCSD(T) against ωB97M-V": {"on_each_member's_sign": {"agree": 2, "disagree": 0}, "on_each_pair's_order": {"agree": 0, "disagree": 0, "too_close_to_tell": 1}, "mean_difference": 13.8, "mean_absolute_difference_as_percent_of_the_mean_size": 6.8, "mean_absolute_difference_in_changes_between_members_as_percent_of_their_mean_size": null}}}]}